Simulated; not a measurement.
{"series": "Local modes of As_N–H_i in wurtzite GaN, by charge", "what_changes": "the charge", "about": "These values are gathered from the members' own records, and the series may have further members that aren't given here. A pair of members is compared in the methods that have both. The methods disagree on it if two put it in opposite orders, each by more than any stated margin, and it's otherwise too close to tell if one is within that margin. Signs are counted likewise. A percentage is null where the mean size is within the margin. Agreement between methods doesn't show that they're right.", "quantities": [{"quantity": "the harmonic wavenumber of the highest local vibrational mode of the defect's light atoms and their neighbours, in cm⁻¹", "methods_and_checks": ["Plane-wave PAW DFT in VASP, by finite displacements, in cells of 64 to 224 sites. Each method relaxes the defect itself, on one fixed lattice. A mode counts as local only outside the host's phonon bands, so a defect with none may still vibrate faster than one whose mode lies in a gap between them. Another method's value is for the mode that is highest in r²SCAN, though it may not be that method's own highest. It's r²SCAN's value times their ratio, which may be from a smaller cell or fewer k-points. A small v is a vacancy. For modes of H, r²SCAN passed a check against 43 measured lines, mostly stretches, in Si, Ge, III–V and II–VI compounds and oxides. Taking the anharmonic fundamental where one is given, it was 3.3% off on average and 12% at worst, and its changes between defects in one host were 15% off, with the right sign in all 61 that were over 3%. Ten of those stretches have only a harmonic value, which was 5% too high on average. With the same anharmonic shifts, HSE06 was about 4% off (mostly too high), PBEsol 6% (mostly too low) and RPBE 3%."], "members": [{"member": "-1", "note": "In r²SCAN it lies 152% above the host's phonon bands. The light atom with the largest share is H (98%), which is nearest to Ga at 1.61 Å and Ga at 1.90 Å.", "r²SCAN": 1872.0, "HSE06": 1863.0, "PBEsol": 1792.0, "RPBE": 1802.0}, {"member": "+1", "note": "In r²SCAN it lies 323% above the host's phonon bands. The light atom with the largest share is H (94%), which is nearest to N at 1.03 Å and Ga at 1.89 Å.", "r²SCAN": 3136.0, "HSE06": 3228.0, "PBEsol": 2972.0, "RPBE": 2969.0}], "agreement": {"margin": 10.0, "all methods": {"on_each_member's_sign": {"agree": 2, "disagree": 0}, "on_each_pair's_order": {"agree": 1, "disagree": 0}}, "HSE06 against r²SCAN": {"on_each_member's_sign": {"agree": 2, "disagree": 0}, "on_each_pair's_order": {"agree": 1, "disagree": 0}, "mean_difference": 41.5, "mean_absolute_difference_as_percent_of_the_mean_size": 2.0, "mean_absolute_difference_in_changes_between_members_as_percent_of_their_mean_size": 8.0}, "PBEsol against r²SCAN": {"on_each_member's_sign": {"agree": 2, "disagree": 0}, "on_each_pair's_order": {"agree": 1, "disagree": 0}, "mean_difference": -122.0, "mean_absolute_difference_as_percent_of_the_mean_size": 4.9, "mean_absolute_difference_in_changes_between_members_as_percent_of_their_mean_size": 6.6}, "RPBE against r²SCAN": {"on_each_member's_sign": {"agree": 2, "disagree": 0}, "on_each_pair's_order": {"agree": 1, "disagree": 0}, "mean_difference": -118.0, "mean_absolute_difference_as_percent_of_the_mean_size": 4.7, "mean_absolute_difference_in_changes_between_members_as_percent_of_their_mean_size": 7.7}}}]}